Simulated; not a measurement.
{"material": "P6₃mc CdS(10-10) on Fm-3m LiI(100)", "family": "junctions of semiconductors and insulators", "design": {"substrate": "LiI", "film": "CdS", "fit": 1}, "method": "One abrupt interface between two stoichiometric slabs in vacuum, at 0 K, with the film strained to the substrate. Indices are on the axes of each space group's standard setting. Each crystal was relaxed beforehand in r²SCAN+rVV10 in VASP. The learned potential PET-MAD ranked its faces and endings, and with D3 chose the arrangement, and but for magnetic metals and some other magnets set the film's thinning and inner displacements and each slab's far face, which DFT holds as they are. r²SCAN+rVV10 in our DFT code (PAW, 480 eV, dipole correction) relaxed up to 6 Å on each side of the interface, and the same atoms of each slab alone, for up to three pairs of endings. The values are those of the pair with the highest work of separation less the cost of its two cuts, which is the potential's less what the bare slabs gain in DFT. Band edges are those of the unstrained bulk crystals in HSE06, plus any spin–orbit shift from r²SCAN in VASP, lined up by the atoms' potentials in each slab's middle, and followed to the interface along any field there.", "check_against_measurements": {"summary": "The valence offsets were compared with published measurements on 103 pairs, whatever face was measured, and the conduction offsets on 40, many of them derived from measured gaps. They were 0.91 and 0.93 eV off (root mean square). Half of the valence offsets were within 0.38 eV, but 19 missed by over 1 eV, and the worst by 3.9 eV. Sorted afterwards, those with a face that is said to be made neutral by a partly filled plane, or with a warning of a field, did no better than predicting no change, and those with a gap of over 6 eV were about 1.2 eV off. The work and the dipole are unchecked. About a fifth of the library was added after this comparison: most of its magnets, ordered alloys and semimetals, every crystal of over 24 atoms, and those with Pr, Nd or a noble gas.", "properties": {"valence offset": {"bar": "missed, with a mean error in a change of 0.92 eV, against a bar of 0.35 and 1.76 for predicting no change", "least_change_taken_as_resolved": "0.95 eV"}, "conduction offset": {"bar": "missed, with a mean error in a change of 0.70 eV, against a bar of 0.35 and 1.42 for predicting no change", "least_change_taken_as_resolved": "0.95 eV"}}}, "known_limit": "Our DFT code often warns that a k-mesh, which is shifted off Γ, lacks the crystal's symmetry. For 107 bulk crystals with that warning, the HSE06 gaps were within 0.1 eV of VASP's. Its effect on the slabs is untested.", "warnings": ["Nothing tests how far the two crystals would react in time, or whether this interface could be grown. Other faces, endings or oxygen contents can give very different values."], "caution": "Some of these results are doubtful; see the notes after them.", "substrate": {"formula": "LiI", "space_group": "Fm-3m", "lattice_lengths_A": [5.97, 5.97, 5.97], "face": "(100)", "cells_in_the_ending": 1, "outer_planes_before_relaxing": "LiI, LiI at 3.0 Å", "on_the_relaxed_bare_face": "each element's outermost atom lies at a depth of 0.0 Å for I and 0.3 Å for Li", "hse06_gap_eV": 4.96, "r2scan_rvv10_gap_without_spin_orbit_coupling_eV": 4.96, "spin_orbit_coupling_included": true, "bare_ionisation_energy_eV": 6.14, "bare_electron_affinity_eV": 1.18}, "film": {"formula": "CdS", "space_group": "P6_3mc", "lattice_lengths_A": [4.149, 4.149, 6.761], "face": "(10-10)", "cells_in_the_ending": 1, "outer_planes_before_relaxing": "CdS, CdS at 1.2 Å", "on_the_relaxed_bare_face": "each element's outermost atom lies at a depth of 0.0 Å for S and 0.7 Å for Cd", "note": "The lattice lengths are the unstrained crystal's, and the bare levels the strained film's.", "hse06_gap_eV": 2.19, "r2scan_rvv10_gap_without_spin_orbit_coupling_eV": 1.59, "spin_orbit_coupling_included": true, "bare_ionisation_energy_eV": 6.69, "bare_electron_affinity_eV": 4.5}, "fit": "3 cells of CdS(10-10) on 5 of LiI(100), with [1-210] along [011], in 89.1 Å² and 142 atoms; the film is strained by +4.1% and +1.7% in the plane and −2.9% along its normal", "values": {"valence_offset_eV": -0.24, "conduction_offset_eV": -3.01, "work_of_separation_J_per_m2": 0.38, "shortest_distance_across_A": 2.43, "interface_dipole_eV": 0.31, "alignment": "staggered (type II), with the lower conduction edge in CdS and the higher valence edge in LiI"}, "standard_errors": {}, "definitions": {"valence_offset_eV": "The film's valence edge less the substrate's.", "conduction_offset_eV": "The film's conduction edge less the substrate's.", "work_of_separation_J_per_m2": "The energy to part the interface into two relaxed slabs, with the film still strained.", "shortest_distance_across_A": "The shortest distance between an atom of the substrate and one of the film.", "interface_dipole_eV": "How far joining raises the film's levels against the substrate's, from where a common vacuum level puts them."}, "search": ["the learned potential PET-MAD, with D3's dispersion, relaxed 32 placings, and has a work of separation of 0.40 J/m² for this one", "LiI ends, before relaxing and in one cell of its face, in LiI, LiI at 3.0 Å", "CdS ends, before relaxing and in one cell of its face, in CdS, CdS at 1.2 Å"], "other_endings": [], "bonding": "shortest distance across 2.43 Å (S–Li, the film's atom first); contacts within 1.17 times their covalent radii and 0.7 Å of both atoms' shortest: S–Li 3.4 per nm² at 2.43–2.50 Å, Cd–I 1.1 per nm² at 2.85 Å", "structure": {"cell_A": [[4.222, 0.0, 0.0], [0.0, 21.108, 0.0], [0.0, 0.0, 53.76]], "symbols": "Li I Li I Li I Li I Li I Li I Li I Li I Li I Li I Li I Li I Li I Li I Li I Li I Li I Li I Li I Li I Li I Li I Li I Li I Li I Li I Li I Li I Li I Li I Li I Li I Li I Li I Li I Cd S Cd S Cd S Cd S Cd S Cd S Cd S Cd S Cd S Cd S Cd S Cd S Cd S Cd S Cd S Cd S Cd S Cd S Cd S Cd S Cd S Cd S Cd S Cd S Cd S Cd S Cd S Cd S Cd S Cd S Cd S Cd S Cd S Cd S Cd S Cd S", "substrate_atoms": 70, "positions_from_the_learned_potential_A": [[0.01, 0.0, 7.39], [2.12, 2.11, 7.12], [2.12, 2.12, 10.05], [0.0, 21.11, 10.18], [0.0, -0.0, 13.1], [2.11, 2.11, 13.1], [2.11, 2.11, 16.08], [0.0, 0.0, 16.08], [0.0, -0.0, 19.07], [2.11, 2.11, 19.07], [2.1, 2.23, 22.06], [4.22, 21.07, 21.95], [4.22, 20.95, 24.67], [2.1, 1.93, 24.97], [0.01, 4.22, 7.39], [2.12, 6.33, 7.12], [2.12, 6.34, 10.05], [0.0, 4.22, 10.18], [0.0, 4.22, 13.1], [2.11, 6.33, 13.1], [2.11, 6.33, 16.08], [4.22, 4.22, 16.08], [0.0, 4.22, 19.07], [2.11, 6.33, 19.07], [2.1, 6.34, 21.94], [4.22, 4.24, 22.04], [4.21, 3.59, 25.77], [4.17, 6.36, 25.56], [0.01, 8.44, 7.39], [2.12, 10.55, 7.12], [2.12, 10.56, 10.05], [0.0, 8.44, 10.18], [0.0, 8.44, 13.1], [2.11, 10.55, 13.1], [2.11, 10.55, 16.08], [-0.0, 8.44, 16.08], [0.0, 8.44, 19.07], [2.11, 10.55, 19.07], [2.1, 10.43, 22.01], [4.22, 8.42, 21.98], [4.21, 9.17, 25.71], [2.1, 10.7, 24.84], [0.01, 12.67, 7.39], [2.12, 14.77, 7.12], [2.12, 14.78, 10.05], [0.0, 12.66, 10.18], [0.0, 12.66, 13.1], [2.11, 14.78, 13.1], [2.11, 14.78, 16.08], [-0.0, 12.66, 16.08], [0.0, 12.66, 19.07], [2.11, 14.78, 19.07], [2.12, 14.82, 22.05], [4.22, 12.74, 21.97], [4.22, 12.74, 24.72], [2.12, 14.72, 25.26], [0.01, 16.89, 7.39], [2.12, 18.99, 7.12], [2.12, 19.0, 10.05], [0.0, 16.88, 10.18], [0.0, 16.89, 13.1], [2.11, 19.0, 13.1], [2.11, 19.0, 16.08], [4.22, 16.89, 16.08], [-0.0, 16.89, 19.07], [2.11, 19.0, 19.07], [2.11, 18.93, 22.11], [0.0, 16.87, 22.14], [4.19, 16.97, 25.48], [2.11, 19.03, 25.14], [4.19, 18.19, 45.97], [4.19, 13.48, 46.64], [2.08, 14.25, 45.51], [2.08, 16.9, 45.46], [2.08, 17.78, 43.03], [2.08, 13.32, 43.08], [4.19, 14.21, 41.96], [4.19, 16.81, 41.98], [4.19, 17.73, 39.61], [4.19, 13.3, 39.59], [2.08, 14.21, 38.47], [2.08, 16.81, 38.49], [2.08, 17.73, 36.12], [2.08, 13.3, 36.1], [4.19, 14.21, 34.98], [4.19, 16.81, 35.0], [4.19, 17.73, 32.63], [4.19, 13.3, 32.61], [2.08, 14.23, 31.51], [2.08, 16.83, 31.48], [2.09, 17.74, 29.05], [2.07, 13.29, 29.1], [4.18, 14.49, 28.36], [4.2, 16.93, 27.94], [4.19, 11.15, 45.97], [4.19, 6.45, 46.64], [2.08, 7.21, 45.51], [2.08, 9.86, 45.46], [2.08, 10.75, 43.03], [2.08, 6.28, 43.08], [4.19, 7.18, 41.96], [4.19, 9.78, 41.98], [4.19, 10.7, 39.61], [4.19, 6.26, 39.59], [2.08, 7.18, 38.47], [2.08, 9.78, 38.49], [2.08, 10.7, 36.12], [2.08, 6.26, 36.1], [4.19, 7.18, 34.98], [4.19, 9.78, 35.0], [4.19, 10.7, 32.63], [4.19, 6.26, 32.61], [2.08, 7.27, 31.6], [2.08, 9.83, 31.53], [2.08, 10.63, 29.08], [2.07, 6.3, 29.26], [4.18, 7.26, 28.27], [4.19, 9.77, 28.04], [4.19, 4.12, 45.97], [4.19, 20.52, 46.64], [2.08, 0.18, 45.51], [2.08, 2.83, 45.46], [2.08, 3.71, 43.03], [2.08, 20.36, 43.08], [4.19, 0.14, 41.96], [4.19, 2.74, 41.98], [4.19, 3.66, 39.61], [4.19, 20.33, 39.59], [2.08, 0.14, 38.47], [2.08, 2.74, 38.49], [2.08, 3.66, 36.12], [2.08, 20.33, 36.1], [4.19, 0.14, 34.98], [4.19, 2.74, 35.0], [4.19, 3.66, 32.63], [4.19, 20.33, 32.61], [2.08, 0.15, 31.54], [2.08, 2.72, 31.56], [2.09, 3.77, 29.22], [2.08, 20.4, 29.09], [4.18, 0.54, 28.54], [4.2, 2.94, 28.1]], "relaxed_positions_A": [[0.01, 0.0, 7.39], [2.12, 2.11, 7.12], [2.12, 2.12, 10.05], [0.0, 21.11, 10.18], [0.0, 0.0, 13.1], [2.11, 2.11, 13.1], [2.11, 2.11, 16.08], [0.0, 0.0, 16.08], [0.0, 0.0, 19.07], [2.11, 2.11, 19.07], [2.11, 2.22, 22.04], [4.22, 21.07, 21.96], [4.21, 20.96, 24.67], [2.1, 1.94, 24.99], [0.01, 4.22, 7.39], [2.12, 6.33, 7.12], [2.12, 6.34, 10.05], [0.0, 4.22, 10.18], [0.0, 4.22, 13.1], [2.11, 6.33, 13.1], [2.11, 6.33, 16.08], [4.22, 4.22, 16.08], [0.0, 4.22, 19.07], [2.11, 6.33, 19.07], [2.11, 6.34, 21.91], [4.22, 4.25, 22.07], [4.21, 3.59, 25.78], [4.17, 6.36, 25.58], [0.01, 8.44, 7.39], [2.12, 10.55, 7.12], [2.12, 10.56, 10.05], [0.0, 8.44, 10.18], [0.0, 8.44, 13.1], [2.11, 10.55, 13.1], [2.11, 10.55, 16.08], [0.0, 8.44, 16.08], [0.0, 8.44, 19.07], [2.11, 10.55, 19.07], [2.1, 10.42, 21.99], [4.22, 8.41, 22.01], [4.21, 9.18, 25.71], [2.1, 10.7, 24.86], [0.01, 12.67, 7.39], [2.12, 14.77, 7.12], [2.12, 14.78, 10.05], [0.0, 12.66, 10.18], [0.0, 12.66, 13.1], [2.11, 14.78, 13.1], [2.11, 14.78, 16.08], [0.0, 12.66, 16.08], [0.0, 12.66, 19.07], [2.11, 14.78, 19.07], [2.12, 14.82, 22.02], [4.22, 12.73, 21.98], [4.22, 12.73, 24.72], [2.13, 14.7, 25.34], [0.01, 16.89, 7.39], [2.12, 18.99, 7.12], [2.12, 19.0, 10.05], [0.0, 16.88, 10.18], [0.0, 16.89, 13.1], [2.11, 19.0, 13.1], [2.11, 19.0, 16.08], [4.22, 16.89, 16.08], [0.0, 16.89, 19.07], [2.11, 19.0, 19.07], [2.11, 18.94, 22.1], [0.0, 16.87, 22.18], [4.2, 16.99, 25.46], [2.1, 19.04, 25.18], [4.19, 18.19, 46.0], [4.19, 13.48, 46.67], [2.08, 14.25, 45.54], [2.08, 16.9, 45.48], [2.08, 17.78, 43.06], [2.08, 13.32, 43.1], [4.19, 14.22, 41.99], [4.19, 16.82, 42.01], [4.19, 17.73, 39.64], [4.19, 13.3, 39.61], [2.08, 14.22, 38.5], [2.08, 16.82, 38.52], [2.08, 17.73, 36.14], [2.08, 13.3, 36.12], [4.19, 14.22, 35.01], [4.19, 16.82, 35.03], [4.19, 17.73, 32.65], [4.19, 13.3, 32.63], [2.08, 14.23, 31.52], [2.08, 16.83, 31.5], [2.09, 17.74, 29.07], [2.07, 13.29, 29.12], [4.17, 14.47, 28.33], [4.2, 16.92, 27.96], [4.19, 11.16, 46.0], [4.19, 6.45, 46.67], [2.08, 7.22, 45.54], [2.08, 9.87, 45.48], [2.08, 10.75, 43.06], [2.08, 6.29, 43.1], [4.19, 7.18, 41.99], [4.19, 9.78, 42.01], [4.19, 10.7, 39.64], [4.19, 6.26, 39.61], [2.08, 7.18, 38.5], [2.08, 9.78, 38.52], [2.08, 10.7, 36.14], [2.08, 6.26, 36.12], [4.19, 7.18, 35.01], [4.19, 9.78, 35.03], [4.19, 10.7, 32.65], [4.19, 6.26, 32.63], [2.08, 7.27, 31.62], [2.08, 9.83, 31.55], [2.08, 10.64, 29.09], [2.08, 6.29, 29.29], [4.19, 7.24, 28.29], [4.19, 9.75, 28.07], [4.19, 4.12, 46.0], [4.19, 20.52, 46.67], [2.08, 0.18, 45.54], [2.08, 2.83, 45.48], [2.08, 3.71, 43.06], [2.08, 20.36, 43.1], [4.19, 0.14, 41.99], [4.19, 2.74, 42.01], [4.19, 3.66, 39.64], [4.19, 20.33, 39.61], [2.08, 0.14, 38.5], [2.08, 2.74, 38.52], [2.08, 3.66, 36.14], [2.08, 20.33, 36.12], [4.19, 0.14, 35.01], [4.19, 2.74, 35.03], [4.19, 3.66, 32.65], [4.19, 20.33, 32.63], [2.08, 0.15, 31.56], [2.08, 2.71, 31.59], [2.08, 3.76, 29.24], [2.08, 20.39, 29.12], [4.19, 0.52, 28.54], [4.2, 2.93, 28.12]], "largest_force_eV_per_A": 0.043}, "notes_on_the_results": {"warnings": ["The joined cell has rearranged, moving an atom of I in LiI by 2.1 Å, and another search could end elsewhere.", "The crystals have begun to react or mix, and the values include that. These atoms have lost at least half of their shortest bonds to their own crystal, and are bonded to the other: 1 I of LiI (from Li to Cd)."]}, "run_times": ["structure search with the learned potential PET-MAD and D3 (142 atoms): 131 s on 16 vCPUs (AMD EPYC).", "r²SCAN+rVV10 potentials and edges of a bulk crystal in our DFT code, 2 runs (2 to 4 atoms): 4 to 5 s each on 16 vCPUs (AMD EPYC, Intel Xeon).", "HSE06 band edges of a bulk crystal in our DFT code, 2 runs (2 to 4 atoms): 6 to 23 s each on 16 vCPUs (AMD EPYC, Intel Xeon).", "r²SCAN+rVV10 relaxation of a slab in our DFT code, 3 runs (70 to 142 atoms): 81 to 419 s each on 16 vCPUs (Intel Xeon).", "r²SCAN+rVV10 single point of a slab in our DFT code, 3 runs (70 to 142 atoms): 59 to 308 s each on 16 vCPUs (AMD EPYC, Intel Xeon)."]}